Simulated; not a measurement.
{"formula": "LaNi3Cu2", "space_group": "Cmmm", "property": "Bader charges", "method": {"name": "r²SCAN, with Bader's analysis of the density", "program": "our DFT code", "known_error": "In our tests on over 100 crystals, our DFT code's and VASP's mean charges of an element differed by 0.01 e in the median, and by about 0.3 e at most, in perchlorates, where our DFT code's match a calculation with all the electrons."}, "notes": ["A Bader charge is not an oxidation state: in a salt it's usually smaller, and in an alloy it also counts how the atoms share the space.", "Our own script averages the atoms' charges, and gives any maximum of the density on a bond between two like atoms of a non-metal or metalloid to those atoms.", "Electrons between the atoms, as in an electride, count as an atom's unless the density has a maximum there."], "values": {"mean_charges_e": {"La": 1.43, "Ni": -0.32, "Cu": -0.23}, "mean_basin_volumes_Å3": {"La": 19.8, "Ni": 13.2, "Cu": 13.6}}, "structure": {"cell": {"a": 5.009, "b": 8.601, "c": 4.019}, "sites": [["La", "2a", 0, 0, 0], ["Ni", "2c", 0.5, 0, 0.5], ["Ni", "4i", 0, 0.3422, 0], ["Cu", "4f", 0.25, 0.25, 0.5]], "relaxed_in": "r²SCAN", "starting_structure": "a guess, made by putting other elements into another crystal's structure, and relaxing or resizing it with learned potentials"}, "ground_state": {"method": "r²SCAN", "program": "our DFT code", "energy_above_hull_meV_per_atom": 0, "magnetic_order": "none"}, "run_times": {"this_property": ["Our DFT code, r²SCAN single point with Bader charges (6 atoms, 960 k-points): 31 s on 4 vCPUs (AMD EPYC)."]}}